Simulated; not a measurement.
{"reaction": "NbCl5 + SiH2Cl2 → NbHCl4 + SiHCl3", "what": "Exchange of ligands in the gas: Cl on Nb changes places with H on the Si of SiH2Cl2.", "about": "One reaction of two uncharged molecules in the gas. The first is a precursor for atomic layer or chemical vapour deposition, a fragment of one or the product of its earlier exchanges, and the other a co-reactant, etchant, by-product or radical that it may meet. Such reactions run where doses overlap, and are only analogues of those on a surface. The reaction was listed by rule, so the same pair may react faster in another way, and its molecules may never have been made. Each is taken as a monomer, though some, such as BH3 and many of Al's, dimerise. Formulas show which atoms are joined, and no multiple bonds.", "method": {"program": "PySCF 2.15.1, in Gaussian basis sets with density fitting. Elements beyond Kr have scalar-relativistic core potentials, and lighter ones no relativity.", "search": "The learned potential OrbMol-v2 searched each molecule's shapes, conformers and spins. It sought the path from random guesses with the bonds half made, and by drawing the free molecules together, and followed each saddle down on both sides. Isomers of one complex are taken to interconvert freely.", "structures": "The lowest few forms of each molecule and the lowest path's saddles were relaxed in ωB97X-D3(BJ), in def2-TZVP with def2-SVP on C and H. So were that path's intermediates, and the reactants' complex and the deepest one where the potential binds them by over 34 kJ/mol, in one whole spin. That functional also gave the harmonic vibrations (by finite differences), the dipoles, the Mayer bond orders and the Hirshfeld charges, whose free atoms are spherical, spin-restricted Hartree–Fock ones.", "energies": "Single points on those structures in def2-TZVPD, with no counterpoise correction. ωB97M-V is the main method, and each molecule has the spin that is lowest in it. Open shells are unrestricted, and so is a singlet saddle, pair's complex or molecule with a partly filled d shell, where ωB97X-D3(BJ) finds that lower. Those states were tested for stability only in that functional, from which the others start. The d⁰ molecules of Cr, Ru and Os were tested too, unless a doubt says otherwise, but are taken as open shells only where all four functionals prefer that by 8 kJ/mol or more, since exact exchange favours it. Other singlet molecules are restricted and untested. r²SCAN has no exact exchange, and usually puts barriers too low. Spin–orbit coupling is left out, but for the levels of free O, OH and halogen atoms, which are from separate first-order PBE0 runs in our DFT code.", "CCSD(T)": "On restricted Hartree–Fock orbitals with a frozen core, in def2-TZVPP, plus MP2's change on going to def2-QZVPP. It isn't extrapolated to a complete basis. Transition metals' outer s and p shells, and the d shells of Ga to Br and In to I, are correlated in these valence bases with no counterpoise correction, which overbinds their saddles and complexes (by up to 26 kJ/mol, or 39%, in a few tests in MP2).", "thermal_terms": "Ideal gases at 1 bar, of rigid rotors with unscaled harmonic vibrations, each in one conformer. The entropy of modes under about 100 cm⁻¹ is damped by Grimme's formula. All the methods share these terms.", "rates": "Transition-state theory from the free reactants over each saddle, with Eckart's tunnelling. That is in series with their meeting, as hard spheres 5 Å across, and with the products' parting, by detailed balance with such a meeting (or for a single product, with its falling apart at kT/h). They're forward rates, in the limit of high pressure, with any complex in a steady state. An error of 10 kJ/mol changes one eightfold at 300 °C. The shared entropies' error can be tenfold too, and isn't in the spread."}, "known_errors": ["Against measurements on small molecules, ωB97M-V missed three of our five marks. Its reaction enthalpies are off by 7 kJ/mol on average (8%) in 27 cases with no transition metal, which passed, and by 20 (24%) in 14 with one, which missed. Its 16 rates of abstraction are off threefold on average, which passed. Its 12 other rates are off twentyfold, and their changes between like cases by 106%, which missed. The worst are its only two of transition metals: Ti(NMe2)4 with NH3 is ten million times too slow, for no known reason, and Fe(CO)4 with H2, which changes spin, 20,000 times too fast. Its 20 activation energies are off by 7 kJ/mol (42%), which missed. In that order CCSD(T), which lacks that Ti case, is off by 6%, 16%, elevenfold, eightfold and 21%. Four more cases have no calculated rate. Nearly all the rates are of silanes and germanes, and none is of Mo, W, Ru, Rh or Ir, nor of an exchange between centres, a silylation, an addition to an oxo or a transfer of O.", "In 47 random cases with a rate, most of them small, a separate search from other random starts gave one over ten times higher in 1 (2%), by 300,000 times, and over ten times lower in 2.", "DFT refines only the potential's lowest saddle for a stage, unless that fails. "], "molecules": {"NbCl5": {"spin": "singlet", "reacting_bonds": ["Nb–Cl 2.30 Å, order 1.13"], "charges_e": ["Nb +0.74"], "dipole_D": 0.02, "symmetry_number": 6}, "SiH2Cl2": {"spin": "singlet", "reacting_bonds": ["Si–H 1.47 Å, order 0.94"], "charges_e": ["Si +0.35"], "dipole_D": 1.23, "symmetry_number": 2}, "NbHCl4": {"spin": "singlet", "reacting_bonds": ["Nb–H 1.70 Å, order 0.95"], "charges_e": ["Nb +0.70"], "dipole_D": 0.23, "symmetry_number": 2}, "SiHCl3": {"spin": "singlet", "reacting_bonds": ["Si–Cl 2.03 Å, order 1.22"], "charges_e": ["Si +0.35"], "dipole_D": 0.83, "symmetry_number": 3}}, "reaction_enthalpy_at_298_K_kJ_mol": {"ωB97M-V": -1.2, "PW6B95-D3(BJ)": 11.7, "PBE0-D3(BJ)": 8.7, "r²SCAN-D4": 17.4, "CCSD(T)": 8.9, "range": "18.6 kJ/mol, 194% of their mean size", "signs": "too near zero to tell"}, "of_which_zero_point_kJ_mol": 0.1, "reaction_entropy_at_298_K_J_mol_K": 9.3, "ωB97M-V_reaction_free_energy_at_1_bar_kJ_mol": {"100 °C": -4.9, "200 °C": -6.2, "300 °C": -7.5, "400 °C": -8.8}, "paths": [{"whole_spin": "singlet", "tries": 192, "path": "The lowest found. A lower one may exist.", "stages": [{"saddle_between": "the reactants' complex and the products' complex, by descents in DFT", "imaginary_mode_cm-1": "89i", "enthalpy_over_the_free_reactants_at_298_K_kJ_mol": {"ωB97M-V": 61.8, "PW6B95-D3(BJ)": 54.1, "PBE0-D3(BJ)": 52.7, "r²SCAN-D4": 61.2, "CCSD(T)": 64.5, "range": "11.8 kJ/mol, 20% of their mean size", "signs": "agree"}, "of_which_zero_point_kJ_mol": 4.3, "entropy_at_298_K_J_mol_K": -175.3, "parting": ["Nb–Cl 2.58 Å, order 0.54", "Si–H 1.67 Å, order 0.40"], "forming": ["Nb–H 1.83 Å, order 0.51", "Si–Cl 2.25 Å, order 0.73"], "other_bonds_between_the_two": ["Nb–Si 3.20 Å, order 0.20"], "charge_on_the_first_reactants_atoms_e": 0.1, "structure_Å": "Nb 0.00 0.00 0.00; Cl -0.86 1.88 -0.96; Cl -1.07 -1.32 -1.95; Cl 1.86 -0.28 -1.23; Cl -0.09 -1.99 1.13; Cl 0.70 1.11 1.83; Cl -3.53 -1.57 1.31; Si -2.89 -1.22 -0.62; H -3.35 -2.48 -1.23; H -1.81 -0.22 0.17; Cl -3.94 0.33 -1.41"}]}], "rates": {"°C": [100, 200, 300, 400], "log10_rate_constant_cm3_per_molecule_and_s": {"ωB97M-V": [-24.3, -22.3, -21.0, -20.1], "PW6B95-D3(BJ)": [-23.2, -21.5, -20.3, -19.5], "PBE0-D3(BJ)": [-23.0, -21.3, -20.2, -19.4], "r²SCAN-D4": [-24.2, -22.3, -21.0, -20.0], "CCSD(T)": [-24.7, -22.6, -21.3, -20.3], "range": [1.7, 1.3, 1.1, 0.9]}, "ωB97M-V_log10_chance_per_collision": [-14.7, -12.8, -11.5, -10.6], "ωB97M-V_limited_at_300_°C_by": "a saddle", "ωB97M-V_tunnelling_factor_at_the_highest_saddle": [1.0, 1.0, 1.0, 1.0]}, "run_times": ["search over shapes, conformers and spins, with the learned potential OrbMol-v2, 4 runs (5 to 6 atoms): 13 to 20 s each on 4 vCPUs (AMD EPYC, Intel Xeon).", "ωB97X-D3(BJ) relaxations and vibrations, and single points in four functionals, in PySCF, 3 runs (5 to 6 atoms): 83 to 462 s each on 8 vCPUs (AMD EPYC, Intel Xeon).", "ωB97X-D3(BJ) relaxations and vibrations, and single points in four functionals, in PySCF (5 atoms): 66 s on 4 vCPUs (AMD EPYC).", "search for a reaction's path, with the learned potential OrbMol-v2, 2 runs (11 atoms): 204 to 372 s each on 16 vCPUs (AMD EPYC).", "ωB97X-D3(BJ) saddle search and vibrations, and single points in four functionals, in PySCF (11 atoms): 4,355 s on 16 vCPUs (AMD EPYC).", "CCSD(T) in a triple-zeta basis, and MP2 in that and a quadruple-zeta one, in PySCF (11 atoms): 3,171 s on 32 vCPUs (AMD EPYC).", "CCSD(T) in a triple-zeta basis, and MP2 in that and a quadruple-zeta one, in PySCF (6 atoms): 583 s on 16 vCPUs (AMD EPYC).", "CCSD(T) in a triple-zeta basis, and MP2 in that and a quadruple-zeta one, in PySCF, 2 runs (5 atoms): 63 to 143 s each on 4 vCPUs (AMD EPYC).", "CCSD(T) in a triple-zeta basis, and MP2 in that and a quadruple-zeta one, in PySCF (6 atoms): 419 s on 8 vCPUs (Intel Xeon)."]}